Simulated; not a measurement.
{"formula": "Ba5Ni2", "space_group": "C2/c", "property": "orbital make-up of the electronic states", "method": {"name": "r²SCAN, with Löwdin's projections of the states", "program": "our DFT code", "known_error": "In our tests on 61 crystals, our DFT code and VASP agreed within 0.05 eV on a centre and 1 point on a share nine times in ten, but another choice of orbitals often changes a share by 10 to 60% of itself, and typically moves a centre by 0.1 eV, or by 0.3 for an early metal's d and 0.7 for a metal's p."}, "notes": ["Our DFT code projects the states on free atoms' orbitals, made orthogonal by Löwdin's method, and our own script averages over energy, so counts and shares are approximate.", "A shell's centre is the mean energy of the middle 80% of its filled states, over all its element's atoms, and its marks are the means around their 10% and 90% points. Its count includes its share of the bonds, so a formally empty shell has one too.", "Energies are from the Fermi level, and states are counted down to −12 eV, or −17 for Ba 5p. A shell may have gaps between its marks, so its centre is a mean and needn't be a level. Weight in a distant band can pull a mark far out, and the centre too.", "Densities of states are of both spins, and are converged to about 5%, except beside narrow peaks and in dips. Those at the Fermi level are averaged over about 0.1 eV, so beside a steep edge they take in its tail.", "The rest of the states lies in shells that aren't named, such as most elements' outer s, or in no orbital, as between the atoms. Most metals' empty p shells aren't projected on, so their neighbours' counts and shares take in part of that weight.", "The empty d shell of Ba is projected on for the shares, and not for the counts.", "The d shell of Ba is wide enough to take in part of the neighbours' states, so its weight at the Fermi level can be too high.", "These states are calculated without spin–orbit coupling, which would split Ba 5p."], "structure": {"cell": {"a": 18.929, "b": 7.434, "c": 8.207, "beta": 95.04}, "sites": [["Ba", "4e", 0, 0.0503, 0.25], ["Ba", "8f", 0.0946, 0.421, 0.9027], ["Ba", "8f", 0.2072, 0.068, 0.3306], ["Ni", "8f", 0.115, 0.2153, 0.5873]], "relaxed_in": "r²SCAN", "starting_structure": "a guess, made by putting other elements into a structure that a learned potential had relaxed, and scaling its cell"}, "values": {"filled_shells": {"Ba 5p": {"electrons_per_atom": 6.0, "centre_eV": -14.29, "lower_mark_eV": -14.6, "upper_mark_eV": -14.0}, "Ni 3d": {"electrons_per_atom": 9.2, "centre_eV": -1.27, "lower_mark_eV": -1.5, "upper_mark_eV": -1.0}}, "states_at_the_fermi_level_per_eV_per_atom": 0.78, "mean_states_per_eV_per_atom_in_ranges_from_the_fermi_level": {"−1.5 to 0 eV": 2.39, "−0.3 to 0 eV": 0.6, "0 to 0.3 eV": 1.03, "0 to 1.5 eV": 1.38}, "shares_at_the_fermi_level_percent": {"Ba 5d": 75, "Ni 3d": 8, "the rest": 16}, "states_at_the_fermi_level_per_eV_per_atom_of_its_element": {"Ba 5d": 0.82, "Ni 3d": 0.23}}, "ground_state": {"method": "r²SCAN", "program": "our DFT code", "energy_above_hull_meV_per_atom": 121, "magnetic_order": "none"}, "notes_on_the_results": {"notes": ["Within 1.5 eV of the Fermi level the density of states, per eV and atom and averaged over about 0.1 eV, is highest (7.15) at −1.25 eV. It stays above half of that from −1.48 to −1.07 eV. Within 1.5 eV of the Fermi level it is lowest (0.56) at −0.20 eV."]}, "run_times": {"this_property": ["Our DFT code, r²SCAN single point with density of states, 2 runs (14 atoms, 5×5×5 k-mesh, 800-point k-mesh for the density of states): 89 s to 2.5 min each on 16 vCPUs.", "Of these, the runs added for the analysis of the shells (methods run: r²SCAN) used 24 vCPU-minutes.", "Of these, the runs added for the analysis of the Fermi level (methods run: r²SCAN) used 40 vCPU-minutes.", "A calculation may also rest on runs that weren't added for it."]}}